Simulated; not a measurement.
{"formula": "Pd2Pt6In", "space_group": "P4_2/mnm", "property": "electric field gradients and quadrupole couplings", "method": {"name": "r²SCAN", "program": "dft", "known_error": "In our tests on 74 crystals, 83 quadrupole couplings of various elements lay typically 10% from the measured ones, and within 25% four times in five, though small ones can be far off."}, "notes": ["Spin–orbit coupling is left out, which can move the gradients at and beside Pt and In. In our tests it moved some heavy elements' by next to nothing, and Bi's in Bi₂Se₃ by over half."], "caution": "Some of these results are doubtful; see the notes after them.", "values": {"sites": null}, "structure": {"cell": {"a": 8.446, "c": 3.925}, "sites": [["Pd", "4f", 0.3369, 0.3369, 0], ["Pt", "4g", 0.3288, 0.6712, 0], ["Pt", "8i", 0.0054, 0.3346, 0], ["In", "2a", 0, 0, 0]], "relaxed_in": "r²SCAN", "starting_structure": "a guess, made by putting other elements into another crystal's structure, and relaxing or resizing it with learned potentials"}, "ground_state": {"method": "r²SCAN", "program": "dft", "energy_above_hull_meV_per_atom": 0, "magnetic_order": "none"}, "notes_on_the_results": {"notes": ["The gradients are for atoms at rest. Vzz is the tensor's principal value of largest size, in 10²¹ V/m², and η its asymmetry. A site's number counts its element's sites in the structure's order. None is given as a value, since a gradient at Pt didn't settle.", "At Pt1, Vzz = −3.37 at right angles to c and η = 0.28.", "The gradient at Pt2 didn't settle, since its Vzz of about +0.90 changes by 0.26 on a coarser mesh of k-points.", "By Löwdin's projections, Pt1's d orbitals hold 9.00 electrons, and dxy + dx²−y² − (dxz + dyz)/2 − dz² is +0.08, with z along the axis of Vzz. These counts move charge from anions to cations, so they compare only between sites with like neighbours, and to about 0.03 electron. A positive imbalance makes Vzz more positive, but uneven p orbitals, which aren't counted, often outweigh it.", "Vzz at other sites: Pd −1.22, In +1.01.", "At another element's site that isn't called unsure, a coarser mesh of k-points may change the gradient by up to a quarter, or by 0.04 × 10²¹ V/m² where it is small."]}, "run_times": {"this_property": ["r²SCAN single point with electric field gradients, 2 runs (18 atoms, 800 eV cutoff): 33 s (350 k-points) and 1.7 min (704 k-points) on 16 vCPUs (Intel Xeon).", "r²SCAN single point (18 atoms, 350 k-points): 20 s on 16 vCPUs (Intel Xeon).", "Together these used 41 vCPU-minutes."]}}